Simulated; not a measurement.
{"title": "Diffusion of I through NbO-type WN, as an interstitial", "series": ["I in conducting nitrides, between the sites", "Light impurities in NbO-type WN, between the sites"], "method": "Plane-wave PAW DFT in VASP 6.6.1, in a neutral periodic cell of the ideal crystal, of fixed size, with no spin–orbit coupling. The supercells have no spin, though PBEsol tested the guest's main structures for a moment. The learned potentials PET-OMat-S 1.0 and PET-MAD-S 1.6 proposed structures and shaped the optimiser's steps, and give none of the values. r²SCAN relaxed them with quicker settings: a coarse 2×2×2 k-mesh, a smearing of 0.2 eV, a cutoff of 400 eV, and softer PAW datasets, some with fewer semicore shells. Those also gave the guest's force constants, by central differences with the host held still. Its final energies are single points at 500 eV, with the recommended or harder datasets, on a 5×5×5 mesh in the coarse mesh's density (Harris's energy), extrapolated from a smearing of 0.1 eV to none. For those each structure was given any symmetry that it had within 0.1 Å, and stretched to those datasets' lattice, which was relaxed at 800 eV. r²SCAN+rVV10, PBEsol and RPBE gave single points at those structures on the coarse mesh, stretched to each one's own lattice (for r²SCAN+rVV10 only to first order, by the pressure), and take r²SCAN's correction for the mesh and its force constants. Each relaxed its own gases and elements.", "search": "Between them the potentials found 64 forms and tried 218 paths. r²SCAN's runs on those that could matter numbered 88 for single points, 10 for relaxations and 14 for searches for saddles. Each new saddle that converged was followed down to its ends. Twenty random cases were searched again, harder and from another seed but with the same potentials. They gave no path that was over 0.02 eV (1%) lower. The guest may push out a host atom that stays near, but the crystal has no other defect. In a real film, grain boundaries are often much faster than the lattice.", "definitions": "A migration barrier is the highest saddle of the lowest path found on which the guest can travel without end in those directions, over its lowest form. Directions are on the conventional cell's three axes. The diffusivity is a lone interstitial's, from harmonic transition-state theory for each hop found, summed over the crystal's network of them. It counts only the guest's own vibrations, and leaves out the host's, tunnelling, recrossing, expansion, melting and changes of phase. The theory fails where a barrier is under a few kT, and an error of 0.1 eV is 0.75 decades at 400 °C. The activation energy and D₀ are those of the tangent to ln D against 1/kT. The permeability is the interstitials' steady flux times a film's thickness, with 1 bar of each named gas on one side and no guest on the other. It assumes a dilute solution, surfaces in equilibrium with the gases, and that no compound of the guest forms, so under a reactive gas it's only a coefficient, to be scaled down to the guest's real activity. A relaxation volume is the defect's swelling of the crystal at a fixed shape: the rise in the cell's pressure times its volume, over the bulk modulus for an even scaling of the perfect crystal. A free crystal's can differ much where the crystal is anisotropic or its atoms shift under pressure, and a small one even in sign. The strain energy is roughly what the even swelling would release, and hasn't been taken off.", "known_errors": "We found no sound measurement for this sort of guest and host, so these values are unchecked. In tests, a still finer mesh moved barriers by up to 0.04 eV (3%) in eight cases, harder datasets at 600 eV by up to 0.01 eV (1%) in six, and a self-consistent density by as much in five. The fine mesh's own correction can be 0.2 eV (about 10%), so the path that the coarse one chose may not be quite the lowest. The cell's size wasn't tested. Relaxation volumes come from the coarse mesh, and were up to 12% off for five interstitials, and probably about 20% for copper's vacancy, though one doubtful test gave 50%. A hop that seemed to lie well under the highest had only one single point, which can miss its top.", "doubts": ["Some of these results are doubtful; see the notes after them."], "host": {"name": "NbO-type WN", "structure": "NbO type, which is rock salt with ordered vacancies on a quarter of both sites", "space_group": "Pm-3m (221)", "r²SCAN lattice constants, Å": [4.107, 4.107, 4.107], "r²SCAN bulk modulus, under a uniform stretch with no relaxation, GPa": 372, "supercell": "96 sites, about 12 Å or more from their images", "formation energy, eV per atom": {"r²SCAN": -0.45, "r²SCAN+rVV10": -0.51, "PBEsol": -0.54, "RPBE": -0.23}, "r²SCAN mean Bader charges, e": {"W": 1.46, "N": -1.46}}, "traps": "In r²SCAN, the N vacancy binds this guest by 1.94 eV. That vacancy isn't a plain one: with the guest a host atom leaves its site. In r²SCAN, the W vacancy binds this guest by 4.52 eV. That vacancy isn't a plain one: with the guest a host atom leaves its site. With vacancies in equilibrium, r²SCAN has at most about 10^-3 of the guests as interstitials at 400 °C. So a measured diffusivity would be that much lower, unless the guest moves faster with vacancies, which wasn't calculated. Such traps lower the effective diffusivity, but not the steady permeation by interstitials.", "values": {"migration barrier in all three dimensions, eV": {"static": {"r²SCAN": 4.88, "r²SCAN+rVV10": 4.87, "PBEsol": 4.77, "RPBE": 4.44}, "with zero-point energies": {"r²SCAN": 4.88, "r²SCAN+rVV10": 4.87, "PBEsol": 4.77, "RPBE": 4.44}}, "agreement": "r²SCAN, r²SCAN+rVV10, PBEsol and RPBE put the lowest static barrier from 4.44 to 4.88 eV, a spread of 9% of r²SCAN's value.", "diffusivity": {"log₁₀ D, with D in m²/s": {"100 °C": {"r²SCAN": -73.9, "r²SCAN+rVV10": -74.0, "PBEsol": -72.0, "RPBE": -67.5}, "400 °C": {"r²SCAN": -44.6, "r²SCAN+rVV10": -44.7, "PBEsol": -43.3, "RPBE": -40.9}, "800 °C": {"r²SCAN": -30.9, "r²SCAN+rVV10": -31.1, "PBEsol": -30.0, "RPBE": -28.7}}, "activation energy at 400 °C, eV": {"r²SCAN": 4.87, "r²SCAN+rVV10": 4.86, "PBEsol": 4.76, "RPBE": 4.39}, "log₁₀ D₀ at 400 °C, with D₀ in m²/s": {"r²SCAN": -8.1, "r²SCAN+rVV10": -8.3, "PBEsol": -7.6, "RPBE": -8.0}}, "log₁₀ of the permeability, in atoms m⁻¹ s⁻¹": {"under I₂": {"100 °C": {"r²SCAN": -157.2, "r²SCAN+rVV10": -153.6, "PBEsol": -144.9, "RPBE": -151.6}, "400 °C": {"r²SCAN": -79.6, "r²SCAN+rVV10": -77.7, "PBEsol": -72.5, "RPBE": -76.4}, "800 °C": {"r²SCAN": -43.6, "r²SCAN+rVV10": -42.5, "PBEsol": -39.0, "RPBE": -41.6}}, "under HI and H₂": {"100 °C": {"r²SCAN": -158.8, "r²SCAN+rVV10": -155.2, "PBEsol": -146.7, "RPBE": -152.8}, "400 °C": {"r²SCAN": -80.8, "r²SCAN+rVV10": -78.8, "PBEsol": -73.7, "RPBE": -77.3}, "800 °C": {"r²SCAN": -44.4, "r²SCAN+rVV10": -43.3, "PBEsol": -39.9, "RPBE": -42.3}}}}, "the lowest form, in r²SCAN": {"form": "The guest lies 0.74 Å from the nearest site, which is one of N. Sites with no atom of their own within 0.7 Å: N (0.7 Å from the guest), W (1.6 Å from the guest), W (1.7 Å from the guest). An atom of N (3.1 Å from the guest) lies off the sites, or shares one. An atom of W (4.1 Å from the guest) lies off the sites, or shares one. An atom of W (4.1 Å from the guest) lies off the sites, or shares one.", "guest's nearest atoms' distances, Å": {"W": [2.7, 2.71, 2.95, 2.95], "N": [2.75, 2.75, 2.76, 2.76, 3.15, 3.31, 3.31, 3.34, 3.34, 3.35]}, "guest's Bader charge, e": -0.12, "guest's Bader volume, Å³": 23.8, "quanta of the guest's vibrations, meV": [17, 20, 20], "relaxation volume, Å³": 23.4, "strain energy of the fixed cell, eV": 0.57, "atoms around the guest (x y z from it, Å)": "W 0.55 0.00 -2.64; W 2.65 0.00 -0.57; N -1.55 -2.20 -0.54; N -1.55 2.20 -0.54; N 0.59 -2.16 1.62; N 0.59 2.16 1.62; W -1.38 2.10 1.54; W -1.38 -2.10 1.54; N 2.73 0.00 1.57; N 0.56 2.05 -2.54; N 0.56 -2.05 -2.54; N 2.61 2.03 -0.47; N 2.61 -2.03 -0.47; N -3.31 0.00 -0.54"}, "the highest saddle for travel in all three dimensions, in r²SCAN": {"on a hop in which": "an atom of N moves 1.16 Å", "form": "The guest lies 1.43 Å from the nearest site, which is one of N. Site with no atom of its own within 0.7 Å: N (1.4 Å from the guest). An atom of N (2.2 Å from the guest) lies off the sites, or shares one.", "guest's nearest atoms' distances, Å": {"N": [2.15, 2.15, 2.2, 2.4, 2.4, 2.66], "W": [2.6, 2.6]}, "guest's Bader charge, e": 0.84, "guest's Bader volume, Å³": 14.4, "quanta of the guest's vibrations, meV": [24, 24, 28], "relaxation volume, Å³": 22.5, "strain energy of the fixed cell, eV": 0.53, "atoms around the guest (x y z from it, Å)": "N 2.03 -0.14 0.70; N -0.14 2.03 0.70; N -0.78 -0.78 -1.91; N -0.15 -2.31 0.64; N -2.31 -0.15 0.64; W 2.09 -0.16 -1.54; W -0.16 2.09 -1.54; N -0.15 -0.15 2.66; W -0.02 -2.46 -1.46; W -2.46 -0.02 -1.46; W 2.03 2.03 0.67; W 1.99 -2.31 0.67; W -2.31 1.99 0.67; W -2.28 -2.28 0.69; W 1.94 -0.15 2.76; W -0.15 1.94 2.76"}, "path": {"about": "These hops can be repeated without end, with any steps between forms that differ by under 0.35 Å, which are taken to have no barrier and aren't listed. Energies here are r²SCAN's with the quicker settings, which can be 0.1 eV or more off, over form A, which is the lowest. A form with no energy wasn't fully relaxed in DFT, and its shape may be a learned potential's. A is in none of these hops, so the barrier includes their forms' height over it, and reaching them from A may cost more.", "forms": {"A": {"energy, eV": 0.0, "form": "The guest lies 0.74 Å from the nearest site, which is one of N. Sites with no atom of their own within 0.7 Å: N (0.7 Å from the guest), W (1.6 Å from the guest), W (1.7 Å from the guest). An atom of N (3.1 Å from the guest) lies off the sites, or shares one. An atom of W (4.1 Å from the guest) lies off the sites, or shares one. An atom of W (4.1 Å from the guest) lies off the sites, or shares one.", "guest's nearest atoms' distances, Å": {"W": [2.7, 2.71, 2.95, 2.95], "N": [2.75, 2.75, 2.76, 2.76, 3.15, 3.31, 3.31, 3.34, 3.34, 3.35]}}, "B": {"energy, eV": 0.04, "form": "The guest is on a site of N, 0.63 Å from its centre. Site with no atom of its own within 0.7 Å: W (1.4 Å from the guest). An atom of N (2.7 Å from the guest) lies off the sites, or shares one. An atom of W (4.1 Å from the guest) lies off the sites, or shares one.", "guest's nearest atoms' distances, Å": {"W": [2.46, 2.49, 2.73], "N": [2.61, 2.61, 2.73, 2.97, 2.99, 3.06, 3.09]}}, "C": {"energy, eV": 2.41, "form": "The guest is on a site of N, 0.54 Å from its centre. Sites with no atom of their own within 0.7 Å: W (1.5 Å from the guest), N (3.6 Å from the guest). An atom of N (2.5 Å from the guest) lies off the sites, or shares one. An atom of N (2.8 Å from the guest) lies off the sites, or shares one. An atom of W (3.9 Å from the guest) lies off the sites, or shares one.", "guest's nearest atoms' distances, Å": {"W": [2.44, 2.45, 2.67], "N": [2.47, 2.63, 2.69, 2.79, 2.95, 2.98, 3.03, 3.07]}}, "D": {"energy, eV": 4.68, "form": "The guest is on a site of N, 0.42 Å from its centre. Sites with no atom of their own within 0.7 Å: W (1.6 Å from the guest), N (3.7 Å from the guest). An atom of N (2.6 Å from the guest) lies off the sites, or shares one. An atom of N (2.6 Å from the guest) lies off the sites, or shares one. An atom of W (3.9 Å from the guest) lies off the sites, or shares one.", "guest's nearest atoms' distances, Å": {"W": [2.45, 2.45, 2.61], "N": [2.57, 2.57, 2.69, 2.75, 2.95, 2.95, 3.03, 3.03]}}, "E": {"energy, eV": 1.57, "form": "The guest lies 0.96 Å from the nearest site, which is one of N. Site with no atom of its own within 0.7 Å: N (1.0 Å from the guest). An atom of N (3.1 Å from the guest) lies off the sites, or shares one.", "guest's nearest atoms' distances, Å": {"N": [2.47, 2.47, 2.49, 2.49, 3.06, 3.13], "W": [2.54, 2.54, 2.55, 2.55, 3.18, 3.19, 3.19]}}, "F": {"energy, eV": 4.34, "form": "The guest lies 1.24 Å from the nearest site, which is one of N. Site with no atom of its own within 0.7 Å: N (1.2 Å from the guest). An atom of N (2.5 Å from the guest) lies off the sites, or shares one.", "guest's nearest atoms' distances, Å": {"N": [2.31, 2.31, 2.44, 2.44, 2.49, 2.82], "W": [2.61, 2.61, 2.62, 2.62]}}, "G": {"energy, eV": null, "form": "The guest lies 1.79 Å from the nearest site, which is one of N.", "guest's nearest atoms' distances, Å": {"N": [2.19, 2.2, 2.21, 2.45, 2.46, 2.46], "W": [2.61, 2.61, 2.61]}}}, "hops": [{"from": "B", "to": "C", "top, eV": null, "note": "No saddle was shown to join these forms. The path is a learned potential's or a straight one, which DFT checked only by single points."}, {"from": "C", "to": "D", "in which": "an atom of N moves 1.33 Å", "top, eV": 4.71}, {"from": "D", "to": "C", "in which": "an atom of N moves 1.33 Å", "top, eV": 4.71}, {"from": "C", "to": "B", "top, eV": null, "note": "No saddle was shown to join these forms. The path is a learned potential's or a straight one, which DFT checked only by single points."}, {"from": "B", "to": "E", "in which": "an atom of W moves 2.68 Å and the guest moves 1.17 Å", "top, eV": 4.63}, {"from": "E", "to": "F", "in which": "an atom of N moves 2.04 Å", "top, eV": 4.7}, {"from": "F", "to": "G", "in which": "an atom of N moves 1.16 Å", "top, eV": 4.8}, {"from": "G", "to": "F", "in which": "an atom of N moves 1.16 Å", "top, eV": 4.8}, {"from": "F", "to": "E", "in which": "an atom of N moves 2.04 Å", "top, eV": 4.7}, {"from": "E", "to": "E", "top, eV": null, "note": "No saddle was shown to join these forms. The path is a learned potential's or a straight one, which DFT checked only by single points."}, {"from": "E", "to": "B", "in which": "an atom of W moves 2.68 Å and the guest moves 1.17 Å", "top, eV": 4.63}]}, "notes_on_the_results": {"doubts": ["This crystal has empty places, and in the lowest interstitial at least one of its atoms has left its own site, which may take a high barrier. The values assume that such an atom stays near, though it may go off altogether and leave the guest with a vacancy. By the quicker settings, the guest in the undisturbed crystal lies about 3.4 eV higher, and would have a higher solution energy, a stronger binding to vacancies and perhaps a lower barrier, by up to that much.", "The fixed cell holds 0.57 eV of strain with the lowest interstitial, and in a larger one its energy would probably be lower by half of that or more.", "The fixed cell holds 0.53 eV of strain with the highest saddle, and in a larger one its energy would probably be lower by half of that or more.", "At a limiting saddle it's mostly the host's atoms that move, so its prefactor assumes a quantum of 20 meV for them.", "So high a barrier has many rival paths, and may be too high."]}, "run_times": ["a perfect crystal, relaxed in r²SCAN in VASP, 3 runs (1 to 6 atoms): 75 to 415 s each on 32 vCPUs (AMD EPYC).", "a perfect crystal, relaxed in PBEsol in VASP, 2 runs (1 to 6 atoms): 55 to 109 s each on 32 vCPUs (AMD EPYC).", "a perfect crystal, relaxed in RPBE in VASP, 2 runs (1 to 6 atoms): 168 to 188 s each on 32 vCPUs (AMD EPYC).", "a perfect crystal, relaxed in r²SCAN+rVV10 in VASP, 2 runs (1 to 6 atoms): 73 to 269 s each on 32 vCPUs (AMD EPYC).", "a reference gas, relaxed in r²SCAN in VASP, with its vibrations, 4 runs (2 atoms): 191 to 381 s each on 16 vCPUs (AMD EPYC, Intel Xeon).", "a reference gas, relaxed in PBEsol in VASP, with its vibrations, 4 runs (2 atoms): 65 to 195 s each on 16 vCPUs (AMD EPYC).", "a reference gas, relaxed in RPBE in VASP, with its vibrations, 4 runs (2 atoms): 65 to 185 s each on 16 vCPUs (AMD EPYC).", "a reference gas, relaxed in r²SCAN+rVV10 in VASP, with its vibrations, 4 runs (2 atoms): 435 to 1,448 s each on 16 vCPUs (AMD EPYC, Intel Xeon).", "single points in r²SCAN and r²SCAN+rVV10 in VASP, with Bader charges by critic2, and r²SCAN's levels on the fine mesh, 8 runs (96 to 97 atoms): 2,081 to 12,935 s each on 32 vCPUs (AMD EPYC, Intel Xeon).", "a PBEsol single point in VASP, on the coarse mesh, 8 runs (96 to 97 atoms): 477 to 1,205 s each on 16 vCPUs (AMD EPYC).", "a RPBE single point in VASP, on the coarse mesh, 8 runs (96 to 97 atoms): 637 to 1,352 s each on 16 vCPUs (AMD EPYC, Intel Xeon).", "a search for forms and paths with the learned potential PET-OMat-S 1.0, which only proposes structures (97 atoms): 1,299 s on 8 vCPUs (Intel Xeon).", "a search for forms and paths with the learned potential PET-MAD-S 1.6, which only proposes structures (97 atoms): 1,476 s on 8 vCPUs (Intel Xeon).", "the choice of the next runs, with any further paths from the learned potential PET-OMat-S 1.0, 17 runs: 3 to 222 s each on 4 vCPUs (AMD EPYC, Intel Xeon).", "a r²SCAN single point in VASP, to screen a proposed structure, 88 runs (97 atoms): 434 to 1,313 s each on 16 vCPUs (AMD EPYC, Intel Xeon).", "a r²SCAN relaxation in VASP, with the guest's force constants, 10 runs (97 atoms): 1,441 to 5,508 s each on 32 vCPUs (AMD EPYC, Intel Xeon).", "a r²SCAN search for a saddle in VASP, with the guest's force constants and a descent to its ends, 10 runs (97 atoms): 1,905 to 17,443 s each on 32 vCPUs (AMD EPYC, Intel Xeon).", "a r²SCAN search for a saddle in VASP, from an elastic band, with the guest's force constants and a descent to its ends, 4 runs (97 atoms): 4,443 to 9,045 s each on 32 vCPUs (AMD EPYC).", "PBEsol single points in VASP, with and without spin, 2 runs (97 atoms): 1,457 to 2,082 s each on 16 vCPUs (AMD EPYC, Intel Xeon)."]}